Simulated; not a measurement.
{"formula": "MgPt6Sb", "space_group": "P4/mmm", "property": "plasma frequency and Fermi velocity", "method": {"name": "r²SCAN", "program": "The DFT code and BoltzTraP2 26.3.1", "known_error": "In our tests on 28 metals, its plasma frequencies missed the measured ones by 13% in the median and were mostly too high, most of all in the magnets Fe and FeSn, at 1.7 and 2.6 times the measured."}, "notes": ["BoltzTraP2 interpolated the bands from 164 irreducible k-points. The sums over the Fermi surface are at 300 K, without spin–orbit coupling. The plasma frequency is Drude's, unscreened. All electrons are taken to have one mean free path λ, which isn't calculated. Correlations that make electrons heavier are left out."], "structure": {"cell": {"a": 5.619, "c": 4.003}, "sites": [["Mg", "1a", 0, 0, 0], ["Pt", "2f", 0, 0.5, 0], ["Pt", "4k", 0.2454, 0.2454, 0.5], ["Sb", "1c", 0.5, 0.5, 0]], "relaxed_in": "r²SCAN", "starting_structure": "a guess, made by putting other elements into another crystal's structure, and relaxing or resizing it with learned potentials"}, "values": {"plasma_frequency_eV": 3.22, "rms_fermi_velocity_1e5_m_per_s": 3.44, "resistivity_times_mean_free_path_1e-16_ohm_m2": 17.8, "lowest_plasma_frequency_eV": 3.21, "highest_plasma_frequency_eV": 3.24, "resistivity_times_mean_free_path_along_best_axis_1e-16_ohm_m2": 17.7, "resistivity_times_mean_free_path_along_worst_axis_1e-16_ohm_m2": 17.9}, "ground_state": {"method": "r²SCAN", "program": "dft", "energy_above_hull_meV_per_atom": 29, "magnetic_order": "none"}, "notes_on_the_results": {"notes": ["The plasma frequency is 3.21 eV in the ab plane and 3.24 along c, with a root mean square of 3.22. On their own k-mesh, these sums have 0.53 states per eV and atom at the Fermi level.", "The resistivity times λ is 17.7 × 10⁻¹⁶ Ω m² in the ab plane and 17.9 along c, with a harmonic mean of 17.8."]}, "run_times": {"this_property": ["r²SCAN single point with band energies, 2 runs (8 atoms, 350 k-points): 23 s (bands at 70 k-points) and 26 s (bands at 164 k-points) on 4 vCPUs (Intel Xeon).", "r²SCAN single point with band energies (8 atoms, 350 k-points, bands at 320 k-points): 7 s on 16 vCPUs (AMD EPYC).", "BoltzTraP2, band interpolation and Boltzmann transport, 2 runs (8 atoms, 6 bands): 4 s (164 irreducible k-points) and 5 s (70 irreducible k-points) on 4 vCPUs (AMD EPYC).", "Together these used 5.7 vCPU-minutes."]}}